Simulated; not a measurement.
{"formula": "Rb3OBr", "space_group": "Pnma", "property": "band gap", "method": {"name": "HSE06, without phonons or spin–orbit coupling, but for the values that name the coupling", "program": "dft", "known_error": "In our tests on 150 semiconductors to which it gave 1 to 4 eV, HSE06 missed the measured gap by 0.3 eV on average, and was up to about 1 eV too narrow in ionic ones."}, "notes": ["Coordinates of k are in the reciprocal axes of the conventional cell."], "structure": {"cell": {"a": 8.928, "b": 4.317, "c": 16.013}, "sites": [["Rb", "4c", 0.0234, 0.25, 0.0933], ["Rb", "4c", 0.1746, 0.25, 0.4992], ["Rb", "4c", 0.2933, 0.25, 0.7946], ["O", "4c", 0.1687, 0.25, 0.9397], ["Br", "4c", 0.4115, 0.25, 0.1721]], "relaxed_in": "r²SCAN+rVV10", "starting_structure": "a guess, made by putting other elements into another crystal's structure, and relaxing or resizing it with learned potentials"}, "values": {"band_gap_eV": 2.38, "gap_type": "indirect", "valence_top_at": "zone-boundary point k = (0, 0.5, 0.5)", "conduction_bottom_at": "Γ", "least_direct_gap_eV": 2.52, "least_direct_gap_at": "Γ", "band_gap_with_spin_orbit_eV": 2.38}, "ground_state": {"method": "r²SCAN+rVV10", "program": "dft", "energy_above_hull_meV_per_atom": 0, "band_gap_eV": 1.59, "magnetic_order": "none"}, "notes_on_the_results": {"notes": ["Spin–orbit coupling doesn't change the gap in r²SCAN on this structure, and so is taken not to change HSE06's."]}, "run_times": {"this_property": ["HSE06 single point with band energies (20 atoms, 24 k-points, bands at 4 k-points): 61 s on 32 vCPUs (Intel Xeon).", "r²SCAN single point, 2 runs (20 atoms): 16 s (16 k-points) and 58 s (72 k-points) on 4 vCPUs (Intel Xeon).", "r²SCAN single point with band energies, 2 runs (20 atoms, 16 k-points): 5 s (bands at 18 k-points) and 16 s (bands at 45 k-points) on 16 vCPUs.", "r²SCAN+SOC single point with band energies (20 atoms, 16 k-points, with a search for the band edges over many further k-points): 29 s on 16 vCPUs (Intel Xeon).", "Together these used 51 vCPU-minutes.", "Of these, the runs added for a study of the band edges with spin–orbit coupling (methods run: r²SCAN, r²SCAN+SOC) used 18 vCPU-minutes.", "A calculation may also rest on runs that weren't added for it."]}}